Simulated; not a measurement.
{"material": "amorphous Mg₅₇Si₃₆Ti₇ oxynitride with 10% N", "family": "silicate, aluminate and oxynitride glasses", "design": {"Al": 0, "Mg": 57, "Sr": 0, "La": 0, "Y": 0, "Sc": 0, "Ta": 0, "Ti": 7, "nitrogen": 10}, "nominal_atomic_percent": {"Mg": 24.13, "Si": 15.24, "Ti": 2.96, "O": 51.9, "N": 5.77}, "method": "One small cell of this glass, which a learned potential quenched from the melt. r²SCAN in the DFT code relaxed the atoms without spin, in a cell whose volume the potential had set, and HSE06 was run on the result. A gap lies between a cell's highest filled and lowest empty levels at Γ, so tail and defect states count. The formation energy is from the elements' crystals and O₂ and N₂ molecules, with no correction. The quench is many orders of magnitude faster than any real melt's, and the glass has no hydrogen or pores, so a deposited film may be denser or lighter. This composition may crystallise, unmix or lose nitrogen when it is really melted.", "check_against_measurements": "None of these values has been checked against measurements.", "atoms_in_the_cell": {"Mg": 19, "N": 4, "O": 41, "Si": 12, "Ti": 2}, "shows_crystalline_order": false, "formation_energy_ev_per_atom": -2.754, "r2scan_gap_ev": 2.85, "hse06_gap_ev": 4.062, "relaxation": {"converged": true, "steps": 8, "energy_change_ev": -0.111, "largest_force_left_ev_per_angstrom": 0.051}, "structure_from_the_learned_potential": {"cubic_cell_side_angstrom": 9.795, "positions_angstrom": {"Mg": [[3.763, 7.823, 8.071], [6.92, 7.73, 2.607], [6.879, 4.695, 3.179], [4.196, 2.803, 2.479], [4.468, 9.555, 2.641], [2.787, 0.363, 5.652], [8.089, 2.956, 5.234], [5.267, 4.422, 6.64], [9.083, 9.56, 1.029], [2.106, 3.31, 5.303], [0.013, 3.195, 3.079], [1.992, 4.765, 0.565], [9.527, 5.657, 5.611], [9.121, 7.551, 8.382], [1.839, 7.705, 0.827], [4.576, 5.632, 0.493], [5.509, 0.635, 7.691], [5.017, 8.231, 5.321], [8.812, 9.101, 4.651]], "N": [[3.169, 1.067, 1.656], [6.113, 2.591, 0.966], [1.36, 6.154, 6.737], [4.815, 0.442, 5.861]], "O": [[0.454, 4.48, 1.708], [5.687, 3.751, 8.513], [0.273, 6.547, 0.224], [3.337, 4.319, 6.599], [4.867, 7.664, 3.348], [8.062, 9.567, 2.812], [7.147, 7.858, 4.804], [3.676, 2.547, 4.415], [8.279, 4.495, 9.789], [2.811, 6.337, 4.354], [7.828, 2.88, 3.215], [3.209, 5.996, 8.775], [4.196, 1.525, 8.997], [3.051, 6.368, 1.696], [5.531, 8.636, 8.472], [0.192, 3.847, 4.951], [3.029, 8.199, 6.228], [1.022, 9.181, 1.766], [7.235, 1.35, 8.17], [5.577, 1.329, 3.403], [9.387, 2.364, 7.874], [4.874, 5.024, 2.954], [8.244, 6.61, 6.944], [0.959, 1.574, 3.345], [2.753, 9.462, 3.804], [7.531, 5.197, 4.998], [0.526, 7.761, 4.89], [1.572, 3.976, 8.465], [5.957, 9.462, 1.291], [8.5, 1.642, 0.816], [3.753, 3.787, 0.632], [6.064, 2.951, 5.556], [5.859, 6.963, 0.738], [5.54, 6.428, 6.308], [8.441, 0.981, 5.773], [1.89, 1.853, 6.683], [2.866, 8.951, 9.416], [8.073, 6.017, 2.201], [1.602, 1.514, 9.312], [9.44, 9.436, 7.887], [7.931, 8.342, 0.001]], "Si": [[1.891, 0.465, 2.671], [8.638, 0.916, 7.385], [2.391, 5.172, 7.572], [1.222, 2.401, 8.031], [4.88, 2.904, 9.636], [5.07, 1.805, 4.941], [1.923, 7.186, 5.508], [7.094, 6.561, 5.825], [2.938, 0.728, 0.033], [3.895, 6.341, 3.13], [9.1, 5.466, 1.055], [6.306, 8.374, 0.085]], "Ti": [[7.58, 2.812, 9.521], [7.149, 1.39, 2.261]]}}, "structure_relaxed_by_dft": {"cubic_cell_side_angstrom": 9.795, "positions_angstrom": {"Mg": [[3.721, 7.84, 8.077], [6.916, 7.74, 2.604], [6.88, 4.687, 3.201], [4.191, 2.82, 2.488], [4.479, 9.55, 2.631], [2.796, 0.334, 5.655], [8.113, 2.887, 5.262], [5.256, 4.435, 6.6], [9.092, 9.601, 0.93], [2.084, 3.244, 5.273], [0.013, 3.193, 3.093], [1.966, 4.793, 0.521], [9.51, 5.576, 5.687], [9.109, 7.551, 8.382], [1.816, 7.726, 0.898], [4.571, 5.621, 0.433], [5.519, 0.613, 7.688], [4.984, 8.223, 5.313], [8.823, 9.103, 4.638]], "N": [[3.188, 1.081, 1.662], [6.099, 2.572, 0.947], [1.344, 6.166, 6.734], [4.841, 0.429, 5.854]], "O": [[0.463, 4.477, 1.725], [5.616, 3.784, 8.493], [0.28, 6.542, 0.241], [3.331, 4.318, 6.54], [4.855, 7.644, 3.339], [8.085, 9.636, 2.791], [7.161, 7.866, 4.752], [3.694, 2.537, 4.408], [8.276, 4.499, 0.015], [2.784, 6.327, 4.333], [7.829, 2.867, 3.245], [3.211, 5.982, 8.732], [4.194, 1.514, 8.983], [3.048, 6.356, 1.677], [5.508, 8.631, 8.483], [0.176, 3.804, 4.981], [3.038, 8.179, 6.217], [1.002, 9.249, 1.774], [7.241, 1.354, 8.179], [5.605, 1.327, 3.409], [9.394, 2.382, 7.864], [4.863, 4.995, 2.964], [8.231, 6.663, 6.921], [1.04, 1.64, 3.396], [2.776, 9.473, 3.79], [7.547, 5.205, 4.998], [0.552, 7.836, 4.883], [1.588, 3.972, 8.429], [5.971, 9.423, 1.315], [8.512, 1.698, 0.848], [3.738, 3.782, 0.64], [6.085, 2.944, 5.555], [5.837, 6.943, 0.729], [5.549, 6.446, 6.262], [8.479, 0.93, 5.82], [1.9, 1.828, 6.677], [2.836, 8.956, 9.438], [8.07, 6.013, 2.212], [1.6, 1.525, 9.324], [9.452, 9.468, 8.019], [7.908, 8.322, 0.015]], "Si": [[1.907, 0.5, 2.687], [8.661, 0.917, 7.43], [2.396, 5.164, 7.527], [1.232, 2.392, 8.019], [4.86, 2.907, 9.617], [5.08, 1.8, 4.948], [1.905, 7.192, 5.496], [7.1, 6.582, 5.784], [2.934, 0.738, 0.047], [3.884, 6.322, 3.121], [9.103, 5.46, 1.076], [6.286, 8.351, 0.091]], "Ti": [[7.583, 2.802, 9.542], [7.157, 1.389, 2.289]]}}, "run_times": ["a learned potential's quench at 7 K/ps in LAMMPS, 4 melts to a run, 4 runs (397 to 404 atoms): 4,209 to 4,216 s each on 4 vCPUs (AMD EPYC).", "a learned potential's quench of 6 small cells in LAMMPS (78 atoms): 285 s on 4 vCPUs (AMD EPYC).", "r²SCAN relaxation, 6 runs (78 to 80 atoms): 19 to 52 s each on 16 vCPUs (AMD EPYC).", "r²SCAN single point, 6 runs (78 to 80 atoms): 5 to 9 s each on 16 vCPUs (AMD EPYC).", "HSE06 single point, 6 runs (78 to 80 atoms): 14 to 37 s each on 16 vCPUs (AMD EPYC, Intel Xeon)."]}